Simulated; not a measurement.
{"formula": "Ba2Mg3Sn4", "space_group": "C2/m", "property": "plasma frequency and Fermi velocity", "method": {"name": "r²SCAN", "program": "The DFT code and BoltzTraP2 26.3.1", "known_error": "In our tests on 28 metals, its plasma frequencies missed the measured ones by 13% in the median and were mostly too high, most of all in the magnets Fe and FeSn, at 1.7 and 2.6 times the measured."}, "notes": ["BoltzTraP2 interpolated the bands from 13391 irreducible k-points. The sums over the Fermi surface are at 300 K, without spin–orbit coupling. The plasma frequency is Drude's, unscreened. All electrons are taken to have one mean free path λ, which isn't calculated. Correlations that make electrons heavier are left out."], "values": {"plasma_frequency_eV": 1.91, "rms_fermi_velocity_1e5_m_per_s": 3.74, "resistivity_times_mean_free_path_1e-16_ohm_m2": 54.9, "lowest_plasma_frequency_eV": 1.52, "highest_plasma_frequency_eV": 2.08, "resistivity_times_mean_free_path_along_best_axis_1e-16_ohm_m2": 42.7, "resistivity_times_mean_free_path_along_worst_axis_1e-16_ohm_m2": 81.6}, "structure": {"cell": {"a": 13.336, "b": 4.894, "c": 16.937, "beta": 94.18}, "sites": [["Ba", "4i", 0.056, 0, 0.3691], ["Ba", "4i", 0.1517, 0, 0.0968], ["Mg", "4i", 0.1106, 0, 0.8457], ["Mg", "4i", 0.2206, 0, 0.5701], ["Mg", "4i", 0.3297, 0, 0.3024], ["Sn", "4i", 0.2769, 0, 0.744], ["Sn", "4i", 0.3918, 0, 0.4724], ["Sn", "4i", 0.4176, 0, 0.0513], ["Sn", "4i", 0.492, 0, 0.7855]], "relaxed_in": "r²SCAN", "starting_structure": "a guess, made by putting other elements into another crystal's structure, and relaxing or resizing it with learned potentials"}, "ground_state": {"method": "r²SCAN", "program": "dft", "energy_above_hull_meV_per_atom": 15, "magnetic_order": "none"}, "notes_on_the_results": {"notes": ["The plasma frequency is 2.08 eV at 3° from the normal to the bc plane, 2.07 along b and 1.52 at 3° from c, with a root mean square of 1.91. On their own k-mesh, these sums have 0.30 states per eV and atom at the Fermi level.", "The resistivity times λ is 42.7 × 10⁻¹⁶ Ω m² at 3° from the normal to the bc plane, 52.8 along b and 81.6 at 3° from c, with a harmonic mean of 54.9."]}, "run_times": {"this_property": ["r²SCAN single point with band energies, 25 runs (18 atoms, 96 k-points): from 20 s (bands at 50 k-points) to 5.5 min (bands at 1,488 k-points) on 16 vCPUs, summing to 58 min.", "BoltzTraP2, band interpolation and Boltzmann transport, 5 runs (18 atoms): from 4 s (9 bands, 50 irreducible k-points) to 19 s (9 bands, 2,066 irreducible k-points) on 4 vCPUs (Intel Xeon), summing to 36 s.", "BoltzTraP2, band interpolation and Boltzmann transport, 2 runs (18 atoms, 9 bands): 86 s (6,202 irreducible k-points) and 10 min (13,391 irreducible k-points) on 32 vCPUs (Intel Xeon).", "Together these used 22 vCPU-hours."]}}